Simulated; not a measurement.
{"subject": "Diffusion of Ti along the Σ5 (210)[001] symmetric tilt boundary of Cu (fcc)", "series": ["Solutes and the host's own atoms diffusing along the Σ5 (210)[001] symmetric tilt boundary of Cu (fcc), in which the moving element changes", "Diffusion of Ti along grain boundaries of Cu (fcc), in which the boundary changes", "Diffusion of Ti along the Σ5 (210)[001] symmetric tilt boundary of metals, in which the host changes"], "method": "Plane-wave PAW r²SCAN, at a cutoff of 450 eV, with no spin–orbit coupling, zero-point energy, tunnelling or entropy. The periodic cell has 180 sites and one defect, 8.8 Å from its images. Its size is fixed, as are the atoms at its second boundary, 12.3 Å away. The perfect crystal's cell has 108 sites, and meshes that are about as dense. A learned potential proposed the defect's forms and the hops between them, some of several atoms at once, within about 4.5 Å of the boundary. An optimiser of ours then relaxed on r²SCAN's forces the forms that might be lowest, and the forms and saddles of the lowest routes, aiming at 0.03 eV/Å, on 4 k-points and with a Gaussian smearing of 0.25 eV. It passed by those of the host's hops that the potential, corrected by the case's DFT results, put about 0.3 eV or more under their route's top. Hops in which atoms pass from site to site in a ring round the cell were left out. Each relaxed hop was traced from end to end, in steps that move no atom by more than about 1 Å, so a short one may have no points but its ends and its top. No frequencies were calculated. Each energy is a single point on 27 k-points, with a search for lower electronic states, extrapolated from a smearing of 0.15 eV. There the program solves a few k-points and interpolates to the rest, and the search's trials take a coarser mesh. The other methods are such single points on r²SCAN's deciding structures, on 27 k-points, scaled to their own volume of Cu: PBEsol (360 eV, lengths × 0.9964) and RPBE (360 eV, lengths × 1.0269). Lengths, charges and moments are r²SCAN's. A route is a chain of hops that carries Ti on without end, at least partly along the named direction, and its migration barrier is its highest point over that defect's lowest form. A guest and its vacancy or extra atom travel together, within about half the cell's width, so routes on which they part are left out. Each activation energy counts from the lowest state in its own cell, so where the boundary binds the mover it can have a higher one than the crystal and still carry more. An activation energy adds the cost of forming that defect from the lowest state of Ti in the same cell, with the host's atoms taken from or given to the perfect crystal.", "known_errors": "In random cases without a gap, a second search, twice as hard and on another potential, changed the easiest direction's value by 0.03 eV on average (2% of the mean value), and by over 0.1 eV in 4 of 32, and the other direction's by 0.02 eV on average (1% of the mean value), and by over 0.1 eV in 3 of 32. In tests, mostly of metals' grain boundaries, a new search in a cell of about twice the area changed the easiest direction's value by 0.15 eV on average (8% of the mean value), and by over 0.1 eV in 7 of 12, and the other direction's by 0.13 eV on average (6% of the mean value), and by over 0.1 eV in 3 of 11. One ordered boundary or interface at 0 K isn't a real one, which is more disordered and has many routes.", "lab_check": "This sort missed its lab check, of activation energies in metals. Differences between guests in one metal were off by 0.41 eV, or 148% of their measured size. Differences between metals' self-diffusion were off by 0.50 eV, or 54% of their measured size. Most guests' measurements are of the triple product, which includes segregation, and were compared with the route's top over the guest in the perfect crystal. The median of three of our higher-energy boundaries stood for a polycrystal. Each was taken in its easiest direction, though a real polycrystal needs the harder ones too.", "clean_boundary": {"method": "r²SCAN", "crystal": "fcc", "sigma": 5, "disorientation_deg": 36.87, "energy_J_m2": 0.999, "excess_volume_A": 0.35, "work_of_separation_J_m2": 2.86, "roomiest_hole_radius_A": 2.02, "roomiest_hole_radius_in_the_bulk_A": 1.79, "repeat_in_coincidence_cells": 1, "found_by": "A search of 1,082 trials on interatomic potentials, ranked by the learned PET-MAD, varied the grains' slide, the boundary's number of atoms and its repeat, at the crystal's composition. r²SCAN relaxed the lowest candidates, and this is the lowest of those that ended soundly, or the simplest that ties with it."}, "doubts": ["Some of these results are doubtful; see the notes after them."], "in_the_perfect_crystal": [{"defect": "Ti on a site", "searched": {"PET-MAD": {"starts": 5, "forms": 1}, "r²SCAN": {"forms": 1}}, "forms": [{"form": "A", "Ti": {"neighbours_A": {"Cu": [2.57, 2.57, 2.57, 2.57, 2.57, 2.57, 2.57, 2.57, 2.57, 2.57, 2.57, 2.58]}, "next_atom_beyond_those_A": 3.57, "Voronoi_volume_A3": 12.0, "from_the_nearest_Cu_site_A": 0.0, "Bader_charge_e": 1.39, "moment_muB": 0.0}, "over_the_lowest_form_eV": {"r²SCAN": 0.0}}], "lowest_form_over_the_lowest_state_of_Ti_here_eV": {"r²SCAN": 0.0, "PBEsol": 0.0, "RPBE": 0.0}}, {"defect": "Ti in place of Cu, with one Cu vacancy", "searched": {"PET-MAD": {"starts": 20, "forms": 7, "paths": 17}, "r²SCAN": {"forms": 7, "paths": 2, "further_tops_looked_at": 5}}, "forms": [{"form": "A", "Ti": {"neighbours_A": {"Cu": [2.57, 2.57, 2.57, 2.57, 2.57, 2.57, 2.57, 2.57, 2.58, 2.58, 2.58, 2.58]}, "next_atom_beyond_those_A": 3.56, "Voronoi_volume_A3": 12.1, "from_the_nearest_Cu_site_A": 0.0, "Bader_charge_e": 1.39, "moment_muB": 0.0}, "emptiest_Cu_site_before_it_was_emptied": {"neighbours_A": {"Cu": [2.53, 2.53, 2.53, 2.53, 2.53, 2.53, 2.53, 2.53, 2.53, 2.53, 2.53, 2.53]}, "next_atom_beyond_those_A": 3.58, "Voronoi_volume_A3": 11.4}, "nearest_atom_to_that_site_now_A": 2.48, "Ti_to_that_A": 6.69, "over_the_lowest_form_eV": {"r²SCAN": 0.0}}, {"form": "B", "Ti": {"neighbours_A": {"Cu": [2.52, 2.53, 2.53, 2.53, 2.56, 2.56, 2.63, 2.63, 2.63, 2.63, 2.67]}, "next_atom_beyond_those_A": 3.39, "Voronoi_volume_A3": 13.3, "from_the_nearest_Cu_site_A": 0.17, "Bader_charge_e": 1.39, "moment_muB": 0.0}, "emptiest_Cu_site_before_it_was_emptied": {"neighbours_A": {"Cu": [2.53, 2.53, 2.53, 2.53, 2.53, 2.53, 2.53, 2.53, 2.53, 2.53, 2.53, 2.53]}, "next_atom_beyond_those_A": 3.58, "Voronoi_volume_A3": 11.4}, "nearest_atom_to_that_site_now_A": 2.36, "Ti_to_that_A": 2.36, "over_the_lowest_form_eV": {"r²SCAN": 0.01}}, {"form": "C", "Ti": {"neighbours_A": {"Cu": [2.57, 2.57, 2.57, 2.57, 2.57, 2.57, 2.57, 2.57, 2.57, 2.57, 2.58, 2.58]}, "next_atom_beyond_those_A": 3.56, "Voronoi_volume_A3": 12.0, "from_the_nearest_Cu_site_A": 0.0, "Bader_charge_e": 1.38, "moment_muB": 0.0}, "emptiest_Cu_site_before_it_was_emptied": {"neighbours_A": {"Cu": [2.53, 2.53, 2.53, 2.53, 2.53, 2.53, 2.53, 2.53, 2.53, 2.53, 2.53, 2.53]}, "next_atom_beyond_those_A": 3.58, "Voronoi_volume_A3": 11.4}, "nearest_atom_to_that_site_now_A": 2.49, "Ti_to_that_A": 5.65, "over_the_lowest_form_eV": {"r²SCAN": 0.05}}, {"form": "D", "Ti": {"neighbours_A": {"Cu": [2.56, 2.56, 2.57, 2.57, 2.57, 2.57, 2.57, 2.57, 2.57, 2.57, 2.57, 2.57]}, "next_atom_beyond_those_A": 3.56, "Voronoi_volume_A3": 12.0, "from_the_nearest_Cu_site_A": 0.01, "Bader_charge_e": 1.38, "moment_muB": 0.0}, "emptiest_Cu_site_before_it_was_emptied": {"neighbours_A": {"Cu": [2.53, 2.53, 2.53, 2.53, 2.53, 2.53, 2.53, 2.53, 2.53, 2.53, 2.53, 2.53]}, "next_atom_beyond_those_A": 3.58, "Voronoi_volume_A3": 11.4}, "nearest_atom_to_that_site_now_A": 2.49, "Ti_to_that_A": 3.58, "over_the_lowest_form_eV": {"r²SCAN": 0.07}}], "lowest_form_over_the_lowest_state_of_Ti_here_eV": {"r²SCAN": 1.14, "PBEsol": 1.23, "RPBE": 0.98}, "main_hops": [{"hop": 1, "between_forms": ["B", "B"], "atoms_that_move_A": [["Ti", 2.19]], "Ti_at_the_top": {"neighbours_A": {"Cu": [2.41, 2.41, 2.41, 2.41, 2.75, 2.75, 2.75, 2.76]}, "next_atom_beyond_those_A": 3.28, "Voronoi_volume_A3": 14.9, "Bader_charge_e": 1.4, "moment_muB": 0.33}, "top_over_its_two_ends_eV": {"r²SCAN": [0.57, 0.57]}, "top_over_the_lowest_form_eV": {"r²SCAN": 0.57}}, {"hop": 2, "between_forms": ["D", "B"], "atoms_that_move_A": [["Cu", 2.42]], "Cu_at_the_top": {"neighbours_A": {"Cu": [2.33, 2.33, 2.35, 2.35, 2.67, 2.74, 2.76], "Ti": [2.69]}, "next_atom_beyond_those_A": 3.25, "Voronoi_volume_A3": 14.4, "Bader_charge_e": -0.02, "moment_muB": 0.0}, "top_over_its_two_ends_eV": {"r²SCAN": [0.67, 0.73]}, "top_over_the_lowest_form_eV": {"r²SCAN": 0.74}}], "lowest_route_in_any_direction": {"hops_in_a_repeat": 5, "repeat_A": 2.53, "highest_hop": 2, "migration_barrier_eV": {"r²SCAN": 0.74, "PBEsol": 0.74, "RPBE": 0.63}}}, {"defect": "Ti as an interstitial, or on a site beside an interstitial Cu atom", "not_calculated": "The learned potential put this defect's forms, and any routes that it found, over 1 eV above another's."}], "at_the_boundary": [{"defect": "Ti on a site", "searched": {"PET-MAD": {"starts": 22, "forms": 6}, "r²SCAN": {"forms": 3}}, "forms": [{"form": "A", "Ti": {"height_A": 1.32, "neighbours_A": {"Cu": [2.5, 2.5, 2.57, 2.61, 2.62, 2.66, 2.73, 2.74, 2.81, 2.82, 2.94, 3.0, 3.14, 3.2, 3.22]}, "next_atom_beyond_those_A": 3.56, "Voronoi_volume_A3": 13.9, "from_the_nearest_Cu_site_A": 0.42, "Bader_charge_e": 1.43, "moment_muB": -0.0}, "over_the_lowest_form_eV": {"r²SCAN": 0.0}}, {"form": "B", "Ti": {"height_A": 0.0, "neighbours_A": {"Cu": [2.64, 2.64, 2.65, 2.65, 2.68, 2.68, 2.68, 2.68, 2.68, 2.68, 2.74, 2.74]}, "next_atom_beyond_those_A": 3.46, "Voronoi_volume_A3": 14.0, "from_the_nearest_Cu_site_A": 0.02, "Bader_charge_e": 1.42, "moment_muB": -0.0}, "over_the_lowest_form_eV": {"r²SCAN": 0.03}}], "lowest_form_over_the_lowest_state_of_Ti_here_eV": {"r²SCAN": 0.0, "PBEsol": 0.01, "RPBE": 0.0}}, {"defect": "Ti in place of Cu, with one Cu vacancy", "searched": {"PET-MAD": {"starts": 219, "forms": 167, "paths": 226}, "r²SCAN": {"forms": 18, "paths": 11, "further_tops_looked_at": 6}}, "forms": [{"form": "A", "Ti": {"height_A": 0.01, "neighbours_A": {"Cu": [2.61, 2.63, 2.69, 2.77, 2.77, 2.78, 2.78, 2.8, 2.81, 3.03, 3.04, 3.05, 3.06, 3.29, 3.31]}, "next_atom_beyond_those_A": 3.74, "Voronoi_volume_A3": 15.5, "from_the_nearest_Cu_site_A": 1.12, "Bader_charge_e": 1.4, "moment_muB": 0.68}, "emptiest_Cu_site_before_it_was_emptied": {"height_A": 1.13, "neighbours_A": {"Cu": [2.27, 2.4, 2.44, 2.44, 2.45, 2.45, 2.47, 2.62, 2.62, 2.7]}, "next_atom_beyond_those_A": 3.44, "Voronoi_volume_A3": 11.8}, "nearest_atom_to_that_site_now_A": 1.15, "Ti_to_that_A": 1.15, "over_the_lowest_form_eV": {"r²SCAN": 0.0}}, {"form": "B", "Ti": {"height_A": 1.24, "neighbours_A": {"Cu": [2.54, 2.59, 2.61, 2.64, 2.67, 2.7, 2.7, 2.75, 2.87, 2.94, 2.97, 2.99, 3.02, 3.11, 3.21]}, "next_atom_beyond_those_A": 3.72, "Voronoi_volume_A3": 14.4, "from_the_nearest_Cu_site_A": 0.57, "Bader_charge_e": 1.44, "moment_muB": -0.0}, "emptiest_Cu_site_before_it_was_emptied": {"height_A": 1.13, "neighbours_A": {"Cu": [2.27, 2.4, 2.44, 2.44, 2.45, 2.45, 2.47, 2.62, 2.62, 2.7]}, "next_atom_beyond_those_A": 3.44, "Voronoi_volume_A3": 11.8}, "nearest_atom_to_that_site_now_A": 1.8, "Ti_to_that_A": 2.04, "over_the_lowest_form_eV": {"r²SCAN": 0.21}}, {"form": "C", "Ti": {"height_A": 1.24, "neighbours_A": {"Cu": [2.55, 2.58, 2.6, 2.63, 2.65, 2.75, 2.75, 2.79, 2.87, 2.93, 2.98, 2.98, 3.12, 3.15]}, "next_atom_beyond_those_A": 3.36, "Voronoi_volume_A3": 14.7, "from_the_nearest_Cu_site_A": 0.5, "Bader_charge_e": 1.43, "moment_muB": 0.57}, "emptiest_Cu_site_before_it_was_emptied": {"height_A": 1.13, "neighbours_A": {"Cu": [2.27, 2.4, 2.44, 2.44, 2.45, 2.45, 2.47, 2.62, 2.62, 2.7]}, "next_atom_beyond_those_A": 3.44, "Voronoi_volume_A3": 11.8}, "nearest_atom_to_that_site_now_A": 1.67, "Ti_to_that_A": 2.65, "host_atoms_well_off_their_sites": 1, "over_the_lowest_form_eV": {"r²SCAN": 0.32}}, {"form": "D", "Ti": {"height_A": 0.78, "neighbours_A": {"Cu": [2.4, 2.5, 2.55, 2.6, 2.61, 2.61, 2.64, 2.65, 2.69, 2.75, 2.78, 2.79]}, "next_atom_beyond_those_A": 3.45, "Voronoi_volume_A3": 12.8, "from_the_nearest_Cu_site_A": 0.45, "Bader_charge_e": 1.38, "moment_muB": 0.0}, "emptiest_Cu_site_before_it_was_emptied": {"height_A": 1.13, "neighbours_A": {"Cu": [2.27, 2.4, 2.44, 2.44, 2.45, 2.45, 2.47, 2.62, 2.62, 2.7]}, "next_atom_beyond_those_A": 3.44, "Voronoi_volume_A3": 11.8}, "nearest_atom_to_that_site_now_A": 1.54, "Ti_to_that_A": 4.52, "host_atoms_well_off_their_sites": 2, "over_the_lowest_form_eV": {"r²SCAN": 0.73}}, {"form": "E", "Ti": {"height_A": 0.92, "neighbours_A": {"Cu": [2.31, 2.52, 2.53, 2.53, 2.6, 2.61, 2.62, 2.65, 2.72, 2.74, 2.99]}, "next_atom_beyond_those_A": 3.26, "Voronoi_volume_A3": 13.1, "from_the_nearest_Cu_site_A": 0.31, "Bader_charge_e": 1.37, "moment_muB": -0.0}, "emptiest_Cu_site_before_it_was_emptied": {"height_A": 1.13, "neighbours_A": {"Cu": [2.27, 2.4, 2.44, 2.44, 2.45, 2.45, 2.47, 2.62, 2.62, 2.7]}, "next_atom_beyond_those_A": 3.44, "Voronoi_volume_A3": 11.8}, "nearest_atom_to_that_site_now_A": 1.49, "Ti_to_that_A": 4.18, "host_atoms_well_off_their_sites": 1, "over_the_lowest_form_eV": {"r²SCAN": 0.92}}], "lowest_form_over_the_lowest_state_of_Ti_here_eV": {"r²SCAN": 0.01, "PBEsol": 0.0, "RPBE": 0.05}, "main_hops": [{"hop": 1, "between_forms": ["D", "one that isn't listed"], "atoms_that_move_A": [["Cu", 1.37], ["Cu", 0.86]], "Cu_at_the_top": {"height_A": 0.13, "neighbours_A": {"Cu": [2.44, 2.51, 2.51, 2.57, 2.68, 2.73, 2.74, 2.75, 2.82, 2.93, 3.07]}, "next_atom_beyond_those_A": 3.19, "Voronoi_volume_A3": 14.2, "Bader_charge_e": 0.07, "moment_muB": -0.0}, "top_over_the_lowest_form_eV": {"r²SCAN": 0.96}}, {"hop": 2, "between_forms": ["D", "one that isn't listed"], "atoms_that_move_A": [["Cu", 2.16], ["Cu", 2.09]], "Cu_at_the_top": {"height_A": 1.85, "neighbours_A": {"Cu": [2.38, 2.39, 2.41, 2.48, 2.49, 2.51, 2.52, 2.75, 2.8]}, "next_atom_beyond_those_A": 3.02, "Voronoi_volume_A3": 12.9, "Bader_charge_e": -0.02, "moment_muB": 0.0}, "top_over_the_lowest_form_eV": {"r²SCAN": 0.98}}, {"hop": 3, "between_forms": ["one that isn't listed", "one that isn't listed"], "atoms_that_move_A": [["Cu", 2.01], ["Ti", 1.84]], "Ti_at_the_top": {"height_A": 1.04, "neighbours_A": {"Cu": [2.35, 2.48, 2.48, 2.58, 2.6, 2.61, 2.67, 2.77, 2.86, 2.87, 2.92]}, "next_atom_beyond_those_A": 3.05, "Voronoi_volume_A3": 13.3, "Bader_charge_e": 1.38, "moment_muB": -0.0}, "top_over_the_lowest_form_eV": {"r²SCAN": 1.01}}, {"hop": 4, "between_forms": ["B", "E"], "atoms_that_move_A": [["Cu", 2.1], ["Ti", 1.93], ["Cu", 0.81]], "Ti_at_the_top": {"height_A": 1.1, "neighbours_A": {"Cu": [2.35, 2.45, 2.52, 2.57, 2.6, 2.61, 2.64, 2.76, 2.8, 2.9, 3.02, 3.1, 3.1]}, "next_atom_beyond_those_A": 3.69, "Voronoi_volume_A3": 13.4, "Bader_charge_e": 1.38, "moment_muB": -0.0}, "top_over_its_two_ends_eV": {"r²SCAN": [0.82, 0.1]}, "top_over_the_lowest_form_eV": {"r²SCAN": 1.02}}, {"hop": 5, "between_forms": ["C", "D"], "atoms_that_move_A": [["Cu", 2.97], ["Ti", 2.95], ["Cu", 1.75], ["Cu", 1.15], ["Cu", 1.14], ["Cu", 1.09]], "Ti_at_the_top": {"height_A": 1.16, "neighbours_A": {"Cu": [2.39, 2.41, 2.46, 2.51, 2.54, 2.57, 2.59, 2.78, 2.84]}, "next_atom_beyond_those_A": 3.02, "Voronoi_volume_A3": 13.2, "Bader_charge_e": 1.35, "moment_muB": -0.0}, "top_over_its_two_ends_eV": {"r²SCAN": [0.9, 0.49]}, "top_over_the_lowest_form_eV": {"r²SCAN": 1.22}}], "lowest_route_along_[001]": {"highest_hop": 4, "migration_barrier_eV": {"r²SCAN": 1.02, "PBEsol": 1.02, "RPBE": 0.8}}, "lowest_route_along_[1-20]": {"highest_hop": 5, "migration_barrier_eV": {"r²SCAN": 1.22, "PBEsol": 1.24, "RPBE": 0.97}}}, {"defect": "Ti as an interstitial, or on a site beside an interstitial Cu atom", "searched": {"PET-MAD": {"starts": 146, "forms": 42, "paths": 519}, "r²SCAN": {"forms": 9, "paths": 4, "further_tops_looked_at": 23}}, "forms": [{"form": "A", "Ti": {"height_A": 0.0, "neighbours_A": {"Cu": [2.65, 2.65, 2.65, 2.66, 2.66, 2.73, 2.73, 2.73, 2.73, 2.76, 2.76, 2.8, 2.8]}, "next_atom_beyond_those_A": 3.48, "Voronoi_volume_A3": 14.2, "from_the_nearest_Cu_site_A": 0.06, "Bader_charge_e": 1.45, "moment_muB": 0.05}, "Cu_atom_farthest_off_a_site": {"height_A": 0.0, "neighbours_A": {"Cu": [2.29, 2.29, 2.33, 2.34, 2.35, 2.35, 2.35, 2.57, 2.83, 2.84], "Ti": [2.65]}, "next_atom_beyond_those_A": 3.66, "Voronoi_volume_A3": 10.5, "from_the_nearest_Cu_site_A": 2.0}, "Ti_to_that_A": 2.65, "host_atoms_well_off_their_sites": 1, "over_the_lowest_form_eV": {"r²SCAN": 0.0}}, {"form": "B", "Ti": {"height_A": 0.0, "neighbours_A": {"Cu": [2.64, 2.65, 2.65, 2.66, 2.66, 2.72, 2.72, 2.74, 2.74, 2.76, 2.76, 2.8, 2.8]}, "next_atom_beyond_those_A": 3.5, "Voronoi_volume_A3": 14.2, "from_the_nearest_Cu_site_A": 0.05, "Bader_charge_e": 1.45, "moment_muB": 0.28}, "Cu_atom_farthest_off_a_site": {"height_A": 0.0, "neighbours_A": {"Cu": [2.29, 2.29, 2.33, 2.33, 2.35, 2.35, 2.35, 2.57, 2.84, 2.85], "Ti": [2.64]}, "next_atom_beyond_those_A": 3.65, "Voronoi_volume_A3": 10.5, "from_the_nearest_Cu_site_A": 2.01}, "Ti_to_that_A": 2.64, "host_atoms_well_off_their_sites": 1, "over_the_lowest_form_eV": {"r²SCAN": 0.04}}, {"form": "C", "Ti": {"height_A": 1.23, "neighbours_A": {"Cu": [2.52, 2.55, 2.59, 2.62, 2.69, 2.7, 2.72, 2.73, 2.84, 2.91, 2.94, 3.0, 3.03, 3.04, 3.2, 3.24]}, "next_atom_beyond_those_A": 3.76, "Voronoi_volume_A3": 14.1, "from_the_nearest_Cu_site_A": 0.61, "Bader_charge_e": 1.45, "moment_muB": 0.0}, "Cu_atom_farthest_off_a_site": {"height_A": 0.1, "neighbours_A": {"Cu": [2.25, 2.26, 2.39, 2.4, 2.4, 2.4, 2.49, 2.49, 2.51, 2.63]}, "next_atom_beyond_those_A": 3.08, "Voronoi_volume_A3": 10.6, "from_the_nearest_Cu_site_A": 1.72}, "Ti_to_that_A": 4.35, "host_atoms_well_off_their_sites": 2, "over_the_lowest_form_eV": {"r²SCAN": 0.12}}, {"form": "D", "Ti": {"height_A": 0.0, "neighbours_A": {"Cu": [2.31, 2.31, 2.49, 2.5, 2.5, 2.51, 2.51, 2.51, 2.69, 2.88, 2.88]}, "next_atom_beyond_those_A": 3.22, "Voronoi_volume_A3": 11.7, "from_the_nearest_Cu_site_A": 1.74, "Bader_charge_e": 1.32, "moment_muB": -0.0}, "over_the_lowest_form_eV": {"r²SCAN": 1.27}}], "lowest_form_over_the_lowest_state_of_Ti_here_eV": {"r²SCAN": 0.12, "PBEsol": 0.14, "RPBE": 0.11}, "main_hops": [{"hop": 1, "between_forms": ["one that isn't listed", "one that isn't listed"], "atoms_that_move_A": [["Ti", 2.31], ["Cu", 2.1]], "Ti_at_the_top": {"height_A": 0.53, "neighbours_A": {"Cu": [2.32, 2.45, 2.55, 2.6, 2.62, 2.79, 2.87, 2.9, 2.92]}, "next_atom_beyond_those_A": 2.99, "Voronoi_volume_A3": 14.5, "Bader_charge_e": 1.41, "moment_muB": 0.5}, "top_over_the_lowest_form_eV": {"r²SCAN": 1.37}}, {"hop": 2, "between_forms": ["D", "C"], "atoms_that_move_A": [["Cu", 2.2], ["Cu", 2.14], ["Cu", 1.67], ["Ti", 1.25]], "Ti_at_the_top": {"height_A": 0.18, "neighbours_A": {"Cu": [2.29, 2.36, 2.46, 2.5, 2.51, 2.51, 2.53, 2.6, 2.6, 2.7]}, "next_atom_beyond_those_A": 3.11, "Voronoi_volume_A3": 11.8, "Bader_charge_e": 1.33, "moment_muB": 0.0}, "top_over_its_two_ends_eV": {"r²SCAN": [0.16, 1.3]}, "top_over_the_lowest_form_eV": {"r²SCAN": 1.42}}, {"hop": 3, "between_forms": ["D", "one that isn't listed"], "atoms_that_move_A": [["Cu", 2.35], ["Ti", 2.15]], "Ti_at_the_top": {"height_A": 0.0, "neighbours_A": {"Cu": [2.31, 2.32, 2.47, 2.47, 2.48, 2.63, 2.72, 2.72, 2.88, 2.88]}, "next_atom_beyond_those_A": 3.06, "Voronoi_volume_A3": 13.1, "Bader_charge_e": 1.37, "moment_muB": -0.0}, "top_over_the_lowest_form_eV": {"r²SCAN": 1.43}}], "lowest_route_along_[001]": {"highest_hop": 3, "migration_barrier_eV": {"r²SCAN": 1.43, "PBEsol": 1.43, "RPBE": 1.21}}, "lowest_route_along_[1-20]": {"highest_hop": 3, "migration_barrier_eV": {"r²SCAN": 1.43, "PBEsol": 1.43, "RPBE": 1.21}}}], "result": {"in the perfect crystal": {"carried_in_r²SCAN_by": "Ti in place of Cu, with one Cu vacancy", "activation_energy_eV": {"r²SCAN": 1.87, "PBEsol": 1.97, "RPBE": 1.62}}, "along [001]": {"carried_in_r²SCAN_by": "Ti in place of Cu, with one Cu vacancy", "activation_energy_eV": {"r²SCAN": 1.03, "PBEsol": 1.02, "RPBE": 0.85}}, "along [1-20]": {"carried_in_r²SCAN_by": "Ti in place of Cu, with one Cu vacancy", "activation_energy_eV": {"r²SCAN": 1.22, "PBEsol": 1.24, "RPBE": 1.02}}, "segregation_energy_eV_negative_if_bound": {"r²SCAN": -0.39, "PBEsol": -0.4, "RPBE": -0.29}, "easiest_top_over_the_lowest_state_in_the_perfect_crystal_eV": {"r²SCAN": 0.64, "PBEsol": 0.62, "RPBE": 0.56}, "easiest_direction_less_the_perfect_crystal_eV": {"r²SCAN": -0.84, "PBEsol": -0.96, "RPBE": -0.77}, "agreement": "The methods agree on the sign. In r²SCAN, PBEsol and RPBE the activation energy is lower along the boundary. They span 0.19 eV, or 20% of the largest.", "with_the_segregation_energy_counted": {"about": "That difference plus the segregation energy is the change in the activation energy of the flux of Ti, while it's dilute and in equilibrium with the perfect crystal. A strongly bound one soon fills its sites, and then gains less.", "easiest_direction_less_the_perfect_crystal_eV": {"r²SCAN": -1.23, "PBEsol": -1.35, "RPBE": -1.06}, "agreement": "The methods agree on the sign. In r²SCAN, PBEsol and RPBE that flux has a lower activation energy along the boundary. They span 0.29 eV, or 21% of the largest."}, "log10_rates": {"about": "The common logarithm of (kT/h) exp(−E/kT), per second, with that activation energy as E. The prefactor is assumed, and entropies and correlation are left out, so it may be off by a few powers of ten.", "at_100_C": {"easiest direction": {"r²SCAN": -1.0, "PBEsol": -0.9, "RPBE": 1.4, "spread": 2.4}, "perfect crystal": {"r²SCAN": -12.4, "PBEsol": -13.7, "RPBE": -9.0, "spread": 4.7}}, "at_400_C": {"easiest direction": {"r²SCAN": 5.4, "PBEsol": 5.5, "RPBE": 6.8, "spread": 1.4}, "perfect crystal": {"r²SCAN": -0.9, "PBEsol": -1.6, "RPBE": 1.0, "spread": 2.6}}}}, "structures": {"of": "Ti in place of Cu, with one Cu vacancy, at the boundary, relaxed in r²SCAN", "cell_A": [[10.727, 0.0, 0.0], [3.5757, 7.9954, 0.0], [0.0, 0.0, 24.6857]], "boundary_at_z_A": 12.34, "symbols": "Cu Cu Cu Cu Cu Cu Cu Cu Cu Cu Cu Cu Cu Cu Cu Cu Cu Cu Cu Cu Cu Cu Cu Cu Cu Cu Cu Cu Cu Cu Cu Cu Cu Cu Cu Cu Cu Cu Cu Cu Cu Cu Cu Cu Cu Cu Cu Cu Cu Cu Cu Cu Cu Cu Cu Cu Cu Cu Cu Cu Cu Cu Cu Cu Cu Cu Cu Cu Cu Cu Cu Cu Cu Cu Cu Cu Cu Cu Cu Cu Cu Cu Cu Cu Cu Cu Cu Cu Cu Cu Cu Cu Cu Cu Cu Cu Cu Cu Cu Cu Cu Cu Cu Cu Cu Cu Cu Cu Cu Cu Cu Cu Cu Cu Cu Cu Cu Cu Cu Cu Cu Cu Cu Cu Cu Cu Cu Cu Cu Cu Cu Cu Cu Cu Cu Cu Cu Cu Cu Cu Cu Cu Cu Cu Cu Cu Cu Cu Cu Cu Cu Cu Cu Cu Cu Cu Cu Cu Cu Cu Cu Cu Cu Cu Cu Cu Cu Cu Cu Cu Cu Cu Cu Cu Cu Cu Cu Cu Ti", "lowest_form_A": [[-0.89, 3.9, 0.0], [0.89, 2.36, 1.13], [2.68, 0.77, 1.67], [2.68, 0.77, 23.01], [0.89, 2.36, 23.55], [2.68, 3.9, 0.0], [4.47, 2.36, 1.13], [6.26, 0.77, 1.67], [6.26, 0.77, 23.01], [4.47, 2.36, 23.55], [0.89, 7.9, 0.0], [2.68, 6.36, 1.13], [4.47, 4.77, 1.67], [4.47, 4.77, 23.01], [2.68, 6.36, 23.55], [6.26, 3.9, 0.0], [8.04, 2.36, 1.13], [9.83, 0.77, 1.67], [9.83, 0.77, 23.01], [8.04, 2.36, 23.55], [4.47, 7.9, 0.0], [6.26, 6.36, 1.13], [8.04, 4.77, 1.67], [8.04, 4.77, 23.01], [6.26, 6.36, 23.55], [8.04, 7.9, 0.0], [9.83, 6.36, 1.13], [11.62, 4.77, 1.67], [11.62, 4.77, 23.01], [9.83, 6.36, 23.55], [-0.89, 3.21, 2.58], [0.89, 1.58, 3.41], [0.89, 3.99, 4.18], [-0.88, 2.4, 5.0], [0.89, 0.8, 5.81], [0.9, 3.2, 6.63], [2.64, 1.6, 7.44], [0.9, 0.01, 8.25], [0.89, 2.41, 9.14], [2.58, 0.8, 9.94], [-0.82, 3.2, 10.82], [2.89, -0.08, 12.34], [0.9, 2.41, 15.55], [-0.83, 3.19, 13.86], [2.58, 0.8, 14.75], [0.9, 0.01, 16.44], [2.64, 1.6, 17.24], [0.9, 3.2, 18.06], [0.89, 0.8, 18.88], [-0.88, 2.4, 19.68], [0.89, 3.99, 20.5], [0.89, 1.57, 21.27], [-0.89, 3.21, 22.11], [2.68, 3.21, 2.57], [4.47, 1.58, 3.42], [4.46, 3.99, 4.18], [2.67, 2.4, 5.0], [4.45, 0.81, 5.8], [4.45, 3.2, 6.59], [6.26, 1.61, 7.4], [4.43, 0.02, 8.2], [4.43, 2.42, 8.97], [6.25, 0.8, 9.77], [2.61, 3.2, 10.84], [4.46, 1.63, 11.21], [6.24, 0.07, 12.34], [4.47, 1.62, 13.47], [2.61, 3.2, 13.85], [6.25, 0.8, 14.91], [4.43, 2.42, 15.72], [4.43, 0.02, 16.49], [6.26, 1.61, 17.29], [4.45, 3.2, 18.09], [4.45, 0.8, 18.88], [2.67, 2.4, 19.69], [4.46, 3.99, 20.51], [4.46, 1.58, 21.27], [2.68, 3.21, 22.11], [0.89, 7.21, 2.57], [2.68, 5.57, 3.41], [2.68, 8.0, 4.17], [0.9, 6.41, 4.99], [2.68, 4.79, 5.81], [2.7, 7.21, 6.58], [4.46, 5.59, 7.4], [2.66, 4.0, 8.25], [2.7, 6.44, 8.96], [4.46, 4.77, 9.8], [0.86, 7.21, 10.62], [2.69, 5.63, 11.2], [4.49, 4.09, 12.34], [2.69, 5.63, 13.48], [0.86, 7.21, 14.06], [4.46, 4.77, 14.89], [2.7, 6.44, 15.72], [2.66, 4.0, 16.44], [4.46, 5.59, 17.29], [2.69, 7.21, 18.1], [2.68, 4.79, 18.88], [0.9, 6.4, 19.7], [2.68, 8.0, 20.52], [2.68, 5.57, 21.27], [0.89, 7.21, 22.12], [6.26, 3.21, 2.57], [8.05, 1.58, 3.42], [8.05, 3.99, 4.18], [6.26, 2.4, 4.99], [8.06, 0.81, 5.81], [8.06, 3.2, 6.59], [9.87, 1.6, 7.45], [8.08, 0.02, 8.21], [8.09, 2.41, 8.97], [9.94, 0.79, 9.95], [6.26, 3.2, 10.67], [8.05, 1.62, 11.21], [9.64, -0.08, 12.34], [8.04, 1.62, 13.47], [6.26, 3.2, 14.02], [9.94, 0.8, 14.74], [8.08, 2.41, 15.72], [8.08, 0.02, 16.47], [9.87, 1.6, 17.24], [8.06, 3.2, 18.09], [8.06, 0.81, 18.88], [6.26, 2.4, 19.69], [8.05, 3.99, 20.51], [8.05, 1.58, 21.27], [6.26, 3.21, 22.11], [4.47, 7.2, 2.57], [6.26, 5.57, 3.41], [6.25, 7.99, 4.17], [4.47, 6.39, 4.98], [6.25, 4.79, 5.8], [6.24, 7.2, 6.58], [8.04, 5.6, 7.39], [6.25, 3.99, 8.21], [6.23, 6.43, 8.96], [8.06, 4.76, 9.77], [4.49, 7.24, 10.88], [6.29, 5.59, 11.21], [8.04, 4.07, 12.34], [6.29, 5.59, 13.48], [4.49, 7.23, 13.81], [8.06, 4.76, 14.91], [6.23, 6.43, 15.72], [6.25, 3.99, 16.48], [8.04, 5.6, 17.3], [6.24, 7.2, 18.11], [6.25, 4.79, 18.88], [4.47, 6.39, 19.7], [6.25, 7.99, 20.52], [6.26, 5.57, 21.27], [4.47, 7.2, 22.12], [8.05, 7.21, 2.57], [9.83, 5.58, 3.42], [9.83, 8.0, 4.17], [8.04, 6.4, 4.99], [9.84, 4.8, 5.81], [9.83, 7.22, 6.57], [11.63, 5.62, 7.4], [9.86, 3.99, 8.23], [9.83, 6.43, 8.92], [11.61, 4.8, 9.8], [8.05, 7.21, 10.58], [9.79, 5.65, 11.21], [11.6, 4.32, 12.34], [9.79, 5.65, 13.48], [8.05, 7.21, 14.1], [11.61, 4.8, 14.89], [9.83, 6.43, 15.76], [9.86, 3.99, 16.45], [11.63, 5.61, 17.29], [9.83, 7.22, 18.11], [9.84, 4.8, 18.87], [8.04, 6.4, 19.7], [9.83, 8.0, 20.52], [9.84, 5.57, 21.27], [8.05, 7.21, 22.12], [0.89, 1.63, 12.36]], "top_of_the_easiest_route_A": [[-0.89, 3.9, 0.0], [0.89, 2.36, 1.13], [2.68, 0.77, 1.67], [2.68, 0.77, 23.01], [0.89, 2.36, 23.55], [2.68, 3.9, 0.0], [4.47, 2.36, 1.13], [6.26, 0.77, 1.67], [6.26, 0.77, 23.01], [4.47, 2.36, 23.55], [0.89, 7.9, 0.0], [2.68, 6.36, 1.13], [4.47, 4.77, 1.67], [4.47, 4.77, 23.01], [2.68, 6.36, 23.55], [6.26, 3.9, 0.0], [8.04, 2.36, 1.13], [9.83, 0.77, 1.67], [9.83, 0.77, 23.01], [8.04, 2.36, 23.55], [4.47, 7.9, 0.0], [6.26, 6.36, 1.13], [8.04, 4.77, 1.67], [8.04, 4.77, 23.01], [6.26, 6.36, 23.55], [8.04, 7.9, 0.0], [9.83, 6.36, 1.13], [11.62, 4.77, 1.67], [11.62, 4.77, 23.01], [9.83, 6.36, 23.55], [-0.9, 3.19, 2.56], [0.89, 1.55, 3.41], [0.89, 3.97, 4.15], [-0.91, 2.36, 4.97], [0.89, 0.75, 5.79], [0.88, 3.16, 6.53], [2.72, 1.52, 7.38], [0.87, -0.04, 8.18], [0.91, 2.36, 8.85], [2.61, 0.79, 9.82], [2.77, 3.18, 10.67], [2.63, 0.1, 12.32], [0.95, 1.58, 13.52], [-0.83, 3.29, 13.7], [2.73, 0.79, 14.92], [0.88, 2.47, 15.73], [0.9, 0.03, 16.49], [2.68, 1.62, 17.3], [0.88, 3.22, 18.12], [0.89, 0.81, 18.89], [-0.89, 2.4, 19.71], [0.89, 4.0, 20.52], [0.9, 1.58, 21.28], [-0.89, 3.21, 22.12], [2.68, 3.2, 2.57], [4.47, 1.56, 3.42], [4.47, 3.98, 4.16], [2.69, 2.36, 4.98], [4.49, 0.74, 5.82], [4.48, 3.16, 6.55], [6.25, 1.54, 7.4], [4.53, -0.08, 8.32], [4.49, 2.35, 8.95], [6.36, 0.72, 9.88], [4.46, 1.46, 11.17], [6.32, 0.32, 12.38], [4.44, 1.7, 13.44], [2.66, 3.25, 14.04], [6.25, 0.84, 14.89], [4.46, 2.46, 15.75], [4.5, 0.02, 16.47], [6.26, 1.64, 17.3], [4.47, 3.24, 18.11], [4.48, 0.82, 18.88], [2.68, 2.41, 19.7], [4.47, 4.01, 20.52], [4.47, 1.58, 21.27], [2.68, 3.21, 22.12], [0.89, 7.19, 2.57], [2.68, 5.56, 3.41], [2.67, 7.96, 4.17], [0.88, 6.35, 4.99], [2.67, 4.76, 5.78], [2.66, 7.15, 6.56], [4.47, 5.56, 7.35], [2.71, 3.93, 8.16], [2.67, 6.33, 8.92], [4.5, 4.76, 9.73], [0.8, 7.08, 10.92], [2.79, 5.64, 11.21], [4.48, 4.07, 12.36], [2.73, 5.69, 13.49], [0.85, 7.23, 13.95], [4.47, 4.81, 14.93], [2.66, 6.46, 15.74], [2.65, 4.04, 16.48], [4.47, 5.63, 17.3], [2.67, 7.22, 18.11], [2.67, 4.82, 18.88], [0.89, 6.41, 19.7], [2.68, 8.0, 20.52], [2.68, 5.58, 21.27], [0.89, 7.21, 22.12], [6.26, 3.2, 2.56], [8.04, 1.55, 3.41], [8.04, 3.96, 4.16], [6.26, 2.37, 4.98], [8.02, 0.75, 5.8], [8.04, 3.16, 6.56], [9.8, 1.54, 7.38], [7.98, -0.11, 8.21], [8.02, 2.38, 8.92], [9.73, 0.64, 9.73], [6.21, 3.14, 10.69], [8.34, 1.9, 11.21], [9.82, 0.06, 12.36], [8.06, 1.69, 13.47], [6.23, 3.24, 14.07], [9.82, 0.83, 14.89], [8.07, 2.47, 15.72], [8.02, 0.03, 16.46], [9.83, 1.62, 17.29], [8.06, 3.22, 18.12], [8.04, 0.81, 18.88], [6.26, 2.42, 19.7], [8.05, 4.0, 20.52], [8.04, 1.58, 21.28], [6.26, 3.22, 22.12], [4.47, 7.2, 2.57], [6.26, 5.56, 3.4], [6.27, 7.96, 4.17], [4.47, 6.37, 4.97], [6.27, 4.77, 5.78], [6.28, 7.15, 6.58], [8.06, 5.55, 7.42], [6.24, 3.96, 8.16], [6.24, 6.43, 8.95], [7.9, 4.76, 9.77], [4.44, 7.3, 10.66], [6.16, 5.66, 11.22], [7.82, 4.14, 12.37], [6.24, 5.68, 13.49], [4.48, 7.24, 14.07], [8.13, 4.81, 14.79], [6.29, 6.44, 15.74], [6.29, 4.04, 16.48], [8.08, 5.62, 17.26], [6.27, 7.22, 18.11], [6.27, 4.82, 18.88], [4.47, 6.41, 19.7], [6.26, 8.0, 20.52], [6.26, 5.58, 21.27], [4.47, 7.21, 22.12], [8.05, 7.2, 2.57], [9.83, 5.55, 3.41], [9.83, 7.96, 4.18], [8.05, 6.36, 4.98], [9.82, 4.74, 5.8], [9.82, 7.12, 6.62], [11.59, 5.52, 7.41], [9.82, 3.94, 8.28], [9.85, 6.27, 9.17], [11.72, 4.69, 9.81], [8.27, 6.96, 11.03], [9.77, 4.07, 11.01], [11.81, 4.26, 12.36], [9.82, 5.75, 12.95], [8.08, 7.25, 13.9], [11.55, 4.84, 14.81], [9.82, 6.43, 15.59], [9.84, 4.02, 16.45], [11.59, 5.62, 17.26], [9.84, 7.21, 18.08], [9.83, 4.81, 18.89], [8.06, 6.41, 19.69], [9.83, 8.0, 20.5], [9.84, 5.58, 21.28], [8.05, 7.21, 22.12], [0.52, 1.98, 11.24]]}, "notes_on_the_results": {"doubts": ["For Ti in place of Cu, with one Cu vacancy, at the boundary: its highest hop along [1-20] moves 6 atoms at once, by 11.1 Å in all, in a cell only 8.8 Å wide, so its barrier may depend on that width."]}, "run_times": ["search for forms and paths on the learned potential PET-MAD, 25 runs (107 to 181 atoms): 2 to 3,021 s each on 8 vCPUs (AMD EPYC, Intel Xeon).", "search for forms and paths on the learned potential PET-MAD, 3 runs (179 to 181 atoms): 42 to 5,945 s each on 16 vCPUs (AMD EPYC, Intel Xeon).", "force constants on the learned potential PET-MAD, from which DFT's optimiser starts, 26 runs (179 to 181 atoms): 55 to 279 s each on 8 vCPUs (AMD EPYC, Intel Xeon).", "r²SCAN relaxations of forms, paths and saddles in the DFT code, 33 runs (179 to 181 atoms): 14 to 191 s each on one H100.", "r²SCAN single point, with a search for lower electronic states, in the DFT code, 25 runs (107 to 181 atoms): 27 to 78 s each on one H100.", "PBEsol stresses of the perfect crystal, for its lattice, in the DFT code (1 atoms): 4 s on 16 vCPUs (AMD EPYC).", "PBEsol single point, with a search for lower electronic states, in the DFT code, 14 runs (107 to 181 atoms): 21 to 36 s each on one H100.", "RPBE stresses of the perfect crystal, for its lattice, in the DFT code (1 atoms): 5 s on 16 vCPUs (AMD EPYC).", "RPBE single point, with a search for lower electronic states, in the DFT code, 14 runs (107 to 181 atoms): 21 to 46 s each on one H100.", "r²SCAN single point, with a search for lower electronic states, in the DFT code, 3 runs (108 to 180 atoms): 371 to 819 s each on 16 vCPUs (AMD EPYC, Intel Xeon 6975P-C).", "PBEsol single point, with a search for lower electronic states, in the DFT code (180 atoms): 609 s on 16 vCPUs (AMD EPYC).", "RPBE single point, with a search for lower electronic states, in the DFT code (180 atoms): 500 s on 16 vCPUs (AMD EPYC).", "r²SCAN relaxations of forms, paths and saddles in the DFT code, 12 runs (107 to 108 atoms): 187 to 1,778 s each on 8 vCPUs (AMD EPYC, AMD EPYC 9755).", "PBEsol single point, with a search for lower electronic states, in the DFT code (108 atoms): 311 s on 8 vCPUs (AMD EPYC).", "RPBE single point, with a search for lower electronic states, in the DFT code (108 atoms): 339 s on 8 vCPUs (AMD EPYC)."]}